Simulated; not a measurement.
{"series": "On InF₃(01-12), one In atom takes one N₂H₄ after another", "what_changes": "their number", "about": "These values are gathered from the members' own records, and the series may have further members that aren't given here. A pair of members is compared in the methods that have both. The methods disagree on it if two put it in opposite orders, each by more than any stated margin, and it's otherwise too close to tell if one is within that margin. Signs are counted likewise. A percentage is null where the mean size is within the margin. Agreement between methods doesn't show that they're right.", "quantities": [{"quantity": "the energy to take up the last ligand, in eV", "methods_and_checks": ["A model of a step in thermal atomic layer etching. Materials and reagents are varied systematically, so this pair needn't be a known or workable etch. Each value is the energy of its equation's right side less the left, so a large positive one is a very unfavourable step. What isn't in square brackets is a gas. Each gas is the one written molecule, though some would condense or form dimers, as those of Al and Ga do strongly. Plane-wave PAW DFT, with no zero-point terms. Learned potentials proposed the structures, r²SCAN+rVV10 converged them, and any other method is a single point on those. RPBE has no dispersion term, so can put a state that dispersion binds, as it does a large adsorbed molecule, far too high. This sort of step hasn't been checked against measurements on surfaces. With two or more ligands on the atom, one search alone can miss a far lower form. "], "members": [{"member": "1", "note": "[surface] + N₂H₄ → [In with 1 N₂H₄].", "r²SCAN+rVV10": -1.91, "HSE06-D3(BJ)": -1.62, "rev-vdW-DF2": -1.7, "ωB97M-V": -1.8}, {"member": "2", "note": "[In with 1 N₂H₄] + N₂H₄ → [In with 2 N₂H₄]. With 2 N₂H₄, 1 N₂H₄ lies under the surface, and no way there was calculated. So that state's energy isn't that of binding on top. With 2 N₂H₄, the In atom has moved 2.1 Å from its site, and is already partly removed. By a learned potential, the surface with 2 N₂H₄ on its In atom is metastable by about 0.5 eV.", "r²SCAN+rVV10": -1.1, "HSE06-D3(BJ)": -1.01, "rev-vdW-DF2": -1.13, "RPBE": -0.1, "ωB97M-V": -0.97}]}, {"quantity": "the energy for the atom to leave with its ligands, in eV", "methods_and_checks": ["A model of a step in thermal atomic layer etching. Materials and reagents are varied systematically, so this pair needn't be a known or workable etch. Each value is the energy of its equation's right side less the left, so a large positive one is a very unfavourable step. What isn't in square brackets is a gas. Each gas is the one written molecule, though some would condense or form dimers, as those of Al and Ga do strongly. Plane-wave PAW DFT, with no zero-point terms. Learned potentials proposed the structures, r²SCAN+rVV10 converged them, and any other method is a single point on those. RPBE has no dispersion term, so can put a state that dispersion binds, as it does a large adsorbed molecule, far too high. This sort of step hasn't been checked against measurements on surfaces. With two or more ligands on the atom, one search alone can miss a far lower form. "], "members": [{"member": "1", "note": "[In with 1 N₂H₄] → [vacancy] + InF₃(N₂H₄).", "r²SCAN+rVV10": 5.14, "HSE06-D3(BJ)": 4.49, "rev-vdW-DF2": 4.1, "RPBE": 2.06, "ωB97M-V": 4.9}, {"member": "2", "note": "[In with 2 N₂H₄] → [vacancy] + InF₃(N₂H₄)₂. With 2 N₂H₄, 1 N₂H₄ lies under the surface, and no way there was calculated. So that state's energy isn't that of binding on top. With 2 N₂H₄, the In atom has moved 2.1 Å from its site, and is already partly removed. By a learned potential, the surface with 2 N₂H₄ on its In atom is metastable by about 0.5 eV.", "r²SCAN+rVV10": 4.92, "HSE06-D3(BJ)": 4.3, "rev-vdW-DF2": 4.07, "RPBE": 1.32, "ωB97M-V": 4.63}], "agreement": {"margin": 0.03, "all methods but RPBE": {"on_each_member's_sign": {"agree": 2, "disagree": 0}, "on_each_pair's_order": {"agree": 0, "disagree": 0, "too_close_to_tell": 1}}, "all methods": {"on_each_member's_sign": {"agree": 2, "disagree": 0}, "on_each_pair's_order": {"agree": 0, "disagree": 0, "too_close_to_tell": 1}}, "HSE06-D3(BJ) against r²SCAN+rVV10": {"on_each_member's_sign": {"agree": 2, "disagree": 0}, "on_each_pair's_order": {"agree": 1, "disagree": 0}, "mean_difference": -0.635, "mean_absolute_difference_as_percent_of_the_mean_size": 12.6, "mean_absolute_difference_in_changes_between_members_as_percent_of_their_mean_size": 13.6}, "rev-vdW-DF2 against r²SCAN+rVV10": {"on_each_member's_sign": {"agree": 2, "disagree": 0}, "on_each_pair's_order": {"agree": 0, "disagree": 0, "too_close_to_tell": 1}, "mean_difference": -0.945, "mean_absolute_difference_as_percent_of_the_mean_size": 18.8, "mean_absolute_difference_in_changes_between_members_as_percent_of_their_mean_size": 86.4}, "ωB97M-V against r²SCAN+rVV10": {"on_each_member's_sign": {"agree": 2, "disagree": 0}, "on_each_pair's_order": {"agree": 1, "disagree": 0}, "mean_difference": -0.265, "mean_absolute_difference_as_percent_of_the_mean_size": 5.3, "mean_absolute_difference_in_changes_between_members_as_percent_of_their_mean_size": 22.7}, "RPBE against r²SCAN+rVV10": {"on_each_member's_sign": {"agree": 2, "disagree": 0}, "on_each_pair's_order": {"agree": 1, "disagree": 0}, "mean_difference": -3.34, "mean_absolute_difference_as_percent_of_the_mean_size": 66.4, "mean_absolute_difference_in_changes_between_members_as_percent_of_their_mean_size": 236.4}}}, {"quantity": "the energy of the whole removal from this site, in eV", "methods_and_checks": ["A model of a step in thermal atomic layer etching. Materials and reagents are varied systematically, so this pair needn't be a known or workable etch. Each value is the energy of its equation's right side less the left, so a large positive one is a very unfavourable step. What isn't in square brackets is a gas. Each gas is the one written molecule, though some would condense or form dimers, as those of Al and Ga do strongly. Plane-wave PAW DFT, with no zero-point terms. Learned potentials proposed the structures, r²SCAN+rVV10 converged them, and any other method is a single point on those. RPBE has no dispersion term, so can put a state that dispersion binds, as it does a large adsorbed molecule, far too high. This sort of step hasn't been checked against measurements on surfaces. With two or more ligands on the atom, one search alone can miss a far lower form. "], "members": [{"member": "1", "note": "[surface] + N₂H₄ → [vacancy] + InF₃(N₂H₄).", "r²SCAN+rVV10": 3.23, "HSE06-D3(BJ)": 2.87, "rev-vdW-DF2": 2.39, "RPBE": 1.33, "ωB97M-V": 3.11}, {"member": "2", "note": "[surface] + 2 N₂H₄ → [vacancy] + InF₃(N₂H₄)₂.", "r²SCAN+rVV10": 1.9, "HSE06-D3(BJ)": 1.67, "rev-vdW-DF2": 1.23, "RPBE": 0.49, "ωB97M-V": 1.86}], "agreement": {"margin": 0.03, "all methods but RPBE": {"on_each_member's_sign": {"agree": 2, "disagree": 0}, "on_each_pair's_order": {"agree": 1, "disagree": 0}}, "all methods": {"on_each_member's_sign": {"agree": 2, "disagree": 0}, "on_each_pair's_order": {"agree": 1, "disagree": 0}}, "HSE06-D3(BJ) against r²SCAN+rVV10": {"on_each_member's_sign": {"agree": 2, "disagree": 0}, "on_each_pair's_order": {"agree": 1, "disagree": 0}, "mean_difference": -0.295, "mean_absolute_difference_as_percent_of_the_mean_size": 11.5, "mean_absolute_difference_in_changes_between_members_as_percent_of_their_mean_size": 9.8}, "rev-vdW-DF2 against r²SCAN+rVV10": {"on_each_member's_sign": {"agree": 2, "disagree": 0}, "on_each_pair's_order": {"agree": 1, "disagree": 0}, "mean_difference": -0.755, "mean_absolute_difference_as_percent_of_the_mean_size": 29.4, "mean_absolute_difference_in_changes_between_members_as_percent_of_their_mean_size": 12.8}, "ωB97M-V against r²SCAN+rVV10": {"on_each_member's_sign": {"agree": 2, "disagree": 0}, "on_each_pair's_order": {"agree": 1, "disagree": 0}, "mean_difference": -0.08, "mean_absolute_difference_as_percent_of_the_mean_size": 3.1, "mean_absolute_difference_in_changes_between_members_as_percent_of_their_mean_size": 6.0}, "RPBE against r²SCAN+rVV10": {"on_each_member's_sign": {"agree": 2, "disagree": 0}, "on_each_pair's_order": {"agree": 1, "disagree": 0}, "mean_difference": -1.65, "mean_absolute_difference_as_percent_of_the_mean_size": 64.5, "mean_absolute_difference_in_changes_between_members_as_percent_of_their_mean_size": 36.8}}}, {"quantity": "the energy of the whole removal from the bulk crystal, in eV", "methods_and_checks": ["A model of a step in thermal atomic layer etching. Materials and reagents are varied systematically, so this pair needn't be a known or workable etch. Each value is the energy of its equation's right side less the left, so a large positive one is a very unfavourable step. What isn't in square brackets is a gas. Each gas is the one written molecule, though some would condense or form dimers, as those of Al and Ga do strongly. Plane-wave PAW DFT, with no zero-point terms. Learned potentials proposed the structures, r²SCAN+rVV10 converged them, and any other method is a single point on those. RPBE has no dispersion term, so can put a state that dispersion binds, as it does a large adsorbed molecule, far too high. This sort of step hasn't been checked against measurements on surfaces. With two or more ligands on the atom, one search alone can miss a far lower form. "], "members": [{"member": "1", "note": "[In's share of the crystal] + N₂H₄ → InF₃(N₂H₄).", "r²SCAN+rVV10": 2.04, "HSE06-D3(BJ)": 1.79, "rev-vdW-DF2": 1.48, "RPBE": 0.79, "ωB97M-V": 1.94}, {"member": "2", "note": "[In's share of the crystal] + 2 N₂H₄ → InF₃(N₂H₄)₂.", "r²SCAN+rVV10": 0.72, "HSE06-D3(BJ)": 0.59, "rev-vdW-DF2": 0.32, "RPBE": -0.06, "ωB97M-V": 0.69}], "agreement": {"margin": 0.03, "all methods but RPBE": {"on_each_member's_sign": {"agree": 2, "disagree": 0}, "on_each_pair's_order": {"agree": 1, "disagree": 0}}, "all methods": {"on_each_member's_sign": {"agree": 1, "disagree": 1}, "on_each_pair's_order": {"agree": 1, "disagree": 0}}, "HSE06-D3(BJ) against r²SCAN+rVV10": {"on_each_member's_sign": {"agree": 2, "disagree": 0}, "on_each_pair's_order": {"agree": 1, "disagree": 0}, "mean_difference": -0.19, "mean_absolute_difference_as_percent_of_the_mean_size": 13.8, "mean_absolute_difference_in_changes_between_members_as_percent_of_their_mean_size": 9.1}, "rev-vdW-DF2 against r²SCAN+rVV10": {"on_each_member's_sign": {"agree": 2, "disagree": 0}, "on_each_pair's_order": {"agree": 1, "disagree": 0}, "mean_difference": -0.48, "mean_absolute_difference_as_percent_of_the_mean_size": 34.8, "mean_absolute_difference_in_changes_between_members_as_percent_of_their_mean_size": 12.1}, "ωB97M-V against r²SCAN+rVV10": {"on_each_member's_sign": {"agree": 2, "disagree": 0}, "on_each_pair's_order": {"agree": 1, "disagree": 0}, "mean_difference": -0.065, "mean_absolute_difference_as_percent_of_the_mean_size": 4.7, "mean_absolute_difference_in_changes_between_members_as_percent_of_their_mean_size": 5.3}, "RPBE against r²SCAN+rVV10": {"on_each_member's_sign": {"agree": 1, "disagree": 1}, "on_each_pair's_order": {"agree": 1, "disagree": 0}, "mean_difference": -1.02, "mean_absolute_difference_as_percent_of_the_mean_size": 73.6, "mean_absolute_difference_in_changes_between_members_as_percent_of_their_mean_size": 35.6}}}]}